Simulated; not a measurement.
{"formula": "SrLa4Al5", "space_group": "P4/mmm", "property": "orbital make-up of the electronic states", "method": {"name": "r²SCAN, with Löwdin's projections of the states", "program": "our DFT code", "known_error": "In our tests on 61 crystals, our DFT code and VASP agreed within 0.05 eV on a centre and 1 point on a share nine times in ten, but another choice of orbitals often changes a share by 10 to 60% of itself, and typically moves a centre by 0.1 eV, or by 0.3 for an early metal's d and 0.7 for a metal's p."}, "notes": ["Our DFT code projects the states on free atoms' orbitals, made orthogonal by Löwdin's method, and our own script averages over energy, so counts and shares are approximate.", "A shell's centre is the mean energy of the middle 80% of its filled states, over all its element's atoms, and its marks are the means around their 10% and 90% points. Its count includes its share of the bonds, so a formally empty shell has one too.", "Energies are from the Fermi level, and states are counted down to −12 eV, or −17 for La 5d and Al 3p. A shell may have gaps between its marks, so its centre is a mean and needn't be a level. Weight in a distant band can pull a mark far out, and the centre too.", "Densities of states are of both spins, and are converged to about 5%, except beside narrow peaks and in dips. Those at the Fermi level are averaged over about 0.1 eV, so beside a steep edge they take in its tail.", "The rest of the states lies in shells that aren't named, such as most elements' outer s, or in no orbital, as between the atoms. Most metals' empty p shells aren't projected on, so their neighbours' counts and shares take in part of that weight.", "The empty d shell of Sr is projected on for the shares, and not for the counts.", "The d shells of Sr and La are wide enough to take in part of the neighbours' states, so their weight in the filled states and at the Fermi level can be too high.", "The f shell of La is empty in the free atom, so its count is mixed in from other states, and its weight in the filled states and at the Fermi level depends much on the projection."], "structure": {"cell": {"a": 3.837, "c": 19.248}, "sites": [["Sr", "1a", 0, 0, 0], ["La", "2g", 0, 0, 0.2036], ["La", "2g", 0, 0, 0.4019], ["Al", "1d", 0.5, 0.5, 0.5], ["Al", "2h", 0.5, 0.5, 0.1081], ["Al", "2h", 0.5, 0.5, 0.3039]], "relaxed_in": "r²SCAN", "starting_structure": "a guess, made by putting other elements into a known structure and scaling its cell"}, "values": {"filled_shells": {"La 5d": {"electrons_per_atom": 2.3, "centre_eV": -1.91, "lower_mark_eV": -4.8, "upper_mark_eV": -0.4}, "La 4f": {"electrons_per_atom": 0.2, "centre_eV": -1.0, "lower_mark_eV": -3.0, "upper_mark_eV": -0.2}, "Al 3p": {"electrons_per_atom": 2.0, "centre_eV": -1.42, "lower_mark_eV": -3.4, "upper_mark_eV": -0.4}}, "states_at_the_fermi_level_per_eV_per_atom": 0.47, "mean_states_per_eV_per_atom_in_ranges_from_the_fermi_level": {"−1.5 to 0 eV": 0.74, "−0.3 to 0 eV": 0.56, "0 to 0.3 eV": 0.43, "0 to 1.5 eV": 0.97}, "shares_at_the_fermi_level_percent": {"La 5d": 42, "Al 3p": 30, "Sr 4d": 14, "La 4f": 6, "the rest": 9}, "states_at_the_fermi_level_per_eV_per_atom_of_its_element": {"Sr 4d": 0.66, "La 5d": 0.49, "La 4f": 0.065, "Al 3p": 0.28}}, "ground_state": {"method": "r²SCAN", "program": "our DFT code", "energy_above_hull_meV_per_atom": 127, "magnetic_order": "none"}, "notes_on_the_results": {"notes": ["Within 1.5 eV of the Fermi level the density of states, per eV and atom and averaged over about 0.1 eV, is highest (1.68) at +0.90 eV. Within 1.5 eV of the Fermi level it is lowest (0.42) at +0.40 eV."]}, "run_times": {"this_property": ["Our DFT code, r²SCAN single point with density of states, 2 runs (10 atoms, 243 k-points, 1,156-point k-mesh for the density of states): 18 s each on 16 vCPUs (AMD EPYC).", "Of these, the runs added for the analysis of the shells (methods run: r²SCAN) used 4.8 vCPU-minutes.", "Of these, the runs added for the analysis of the Fermi level (methods run: r²SCAN) used 4.8 vCPU-minutes.", "A calculation may also rest on runs that weren't added for it."]}}